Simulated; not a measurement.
{"formula": "Li2Nb3Cl9", "space_group": "C2/m", "property": "Bader charges", "method": {"name": "r²SCAN, with Bader's analysis of the density", "program": "our DFT code", "known_error": "In our tests on over 100 crystals, our DFT code's and VASP's mean charges of an element differed by 0.01 e in the median, and by about 0.3 e at most, in perchlorates, where our DFT code's match a calculation with all the electrons."}, "notes": ["Sites are numbered by element in the order of the structure's list, and are given only where an element's atoms differ by 0.05 e or more.", "A Bader charge is not an oxidation state: in a salt it's usually smaller, and in an alloy it also counts how the atoms share the space.", "Our own script averages the atoms' charges, and gives any maximum of the density on a bond between two like atoms of a non-metal or metalloid to those atoms.", "The remaining notes are on the crystal's structure and ground state.", "The gap of a halide in r²SCAN is typically 25 to 35% too narrow, by our tests."], "caution": "The crystal's structure or ground state is in some doubt; see the notes after the results.", "values": {"mean_charges_e": {"Li": 0.92, "Nb": 1.39, "Cl": -0.67}, "charges_of_unlike_sites_e": {"Cl1": -0.58, "Cl2": -0.64, "Cl3": -0.79, "Cl4": -0.64, "Cl5": -0.57, "Cl6": -0.78}, "mean_basin_volumes_Å3": {"Li": 4.1, "Nb": 13.8, "Cl": 29.3}}, "structure": {"cell": {"a": 11.532, "b": 14.587, "c": 9.369, "beta": 114.4}, "sites": [["Li", "8j", 0.2539, 0.1397, 0.4465], ["Nb", "4i", 0.3953, 0, 0.1343], ["Nb", "8j", 0.1176, 0.4001, 0.1406], ["Cl", "4g", 0, 0.2646, 0], ["Cl", "4i", 0.2189, 0, 0.6657], ["Cl", "4i", 0.2577, 0, 0.3071], ["Cl", "8j", 0.0159, 0.3805, 0.3259], ["Cl", "8j", 0.2396, 0.1176, 0.9915], ["Cl", "8j", 0.2252, 0.2198, 0.6642]], "relaxed_in": "r²SCAN", "starting_structure": "a guess, made by putting other elements into another crystal's structure, and relaxing or resizing it with learned potentials"}, "ground_state": {"method": "r²SCAN", "program": "our DFT code", "energy_above_hull_meV_per_atom": 25, "magnetic_order": "none"}, "notes_on_the_results": {"notes": ["The basins leave out 13% of the cell, where the density is under 0.001 electrons per bohr³.", "The remaining notes are on the crystal's structure and ground state.", "The crystal's relaxation moved far from the starting structure."]}, "run_times": {"this_property": ["Our DFT code, r²SCAN single point with Bader charges (28 atoms, 60 k-points): 26 s on 16 vCPUs (Intel Xeon)."]}}